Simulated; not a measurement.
{"formula": "HgMnGa4Se8", "space_group": "C2", "property": "magnetic ground state among collinear orders", "method": {"name": "r²SCAN+rVV10", "program": "dft", "known_error": "On insulators without a U in our tests, it told rightly whether a magnet has a net moment or is an antiferromagnet in 124 of 135, missed measured ordered moments by 0.4 μB on average, and gave an order to 9 of 22 that really have none. Its competing phases and elements may have used any of our builds. Put on one zero, their energies agreed within 0.13 meV per atom in nine of ten, but about one magnetic run in fifty ended in another state."}, "notes": ["The moments are spins alone, and a site's is that within a sphere whose radius is about 0.4 of its atom's shortest bond.", "The values with spin–orbit coupling rest on a further run, with no atom moved and the spins started along c. All the others leave it out.", "Without a U, the gap in r²SCAN+rVV10 of a compound with moments on an open d shell can be several times too narrow.", "With spin–orbit coupling a gap in r²SCAN+rVV10 is usually too narrow, so it needn't be nearer the real one than the gap without."], "caution": "Some of these results are doubtful; see the notes after them.", "structure": {"cell": {"a": 8.067, "b": 10.791, "c": 8.066, "beta": 90}, "sites": [["Hg", "2a", 0, 0, 0], ["Mn", "2b", 0, 0.4985, 0.5], ["Ga", "2a", 0, 0.497, 0], ["Ga", "2b", 0, 0.0012, 0.5], ["Ga", "4c", 0.2502, 0.7491, 0.2505], ["Se", "4c", 0.0056, 0.6317, 0.7598], ["Se", "4c", 0.0121, 0.1412, 0.2682], ["Se", "4c", 0.2334, 0.357, 0.0115], ["Se", "4c", 0.2389, 0.8667, 0.506]], "relaxed_in": "r²SCAN+rVV10", "starting_structure": "a guess, made by putting other elements into another crystal's structure, and relaxing or resizing it with learned potentials"}, "values": {"magnetic_order": "antiferromagnetic", "kind_of_order_is_decided_in_this_method": true, "net_moment_μB_per_formula_unit": 0.0, "site_moments_μB": {"Mn": [4.29, -4.29]}, "with_spin_orbit": {"sizes_of_spin_moments_μB": {"Mn": 4.29}}, "without_it_on_the_same_k_points": {"sizes_of_spin_moments_μB": {"Mn": 4.29}}, "list_of_orders": [{"order": "the ground state's order (spins opposed in half of the Mn–Mn pairs at 6.74 Å and all at 8.07 Å)", "energy_meV_per_magnetic_atom": -6.5}, {"order": "spins opposed in all of the Mn–Mn pairs at 6.74 Å and all at 8.07 Å", "energy_meV_per_magnetic_atom": -4.1}, {"order": "spins opposed in none of the Mn–Mn pairs at 6.74 Å and all at 8.07 Å", "energy_meV_per_magnetic_atom": -3.8}, {"order": "spins opposed in half of the Mn–Mn pairs at 6.74 Å and none at 8.07 Å", "energy_meV_per_magnetic_atom": -3.3}, {"order": "parallel spins", "energy_meV_per_magnetic_atom": 0}]}, "ground_state": {"method": "r²SCAN+rVV10", "program": "dft", "energy_above_hull_meV_per_atom": 0}, "notes_on_the_results": {"notes": ["By their coarse meshes of k-points, the list's energies can be several meV off.", "Spins are opposed in half of the Mn–Mn pairs at 6.74 Å and in all at 8.07 Å. The spins form alternating (111) layers, 5.0 Å apart. With its spins parallel, the net moment is 5.00 μB per formula unit, which counts the spin outside the spheres too.", "This is the lowest state found from six collinear starts. The list's distances and energies, per Mn, are from rougher runs with fewer k-points, on the structure relaxed from parallel spins. With the full k-points, and relaxed only where that promised a gain, this state lies 5.8 meV per Mn below parallel spins. Relaxing this order promised next to no gain, so its structure is the one to which the parallel start relaxed. The list leaves out further states, from −1.7 up.", "The ground state's band edges weren't searched for again with spin–orbit coupling, so its gap with that may be too wide."]}}